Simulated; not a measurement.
{"step": "CH3CH2CH3* → CH3CH2CH2* + H*", "face": "β-Mo₂N(001)", "method": "r²SCAN+rVV10 single points in two plane-wave PAW programs, our DFT code and VASP 6.6.1 (at 600 eV, mostly on its GW or hard potentials, with real-space projectors and from a rough start in RPBE), on a saddle and the minima on its two sides, as rev-vdW-DF2 made them from a learned potential's path. They share the slab of 108 atoms, the k-mesh and the smearing. Both values are without spin, so that they can be compared. rev-vdW-DF2 found no moment at the saddle, though r²SCAN may have a lower, magnetic state. The minima needn't be the lowest states of the reactants and products, and a star marks what is adsorbed. This tests the programs, and says nothing of the functional's own error.", "bonded": {"before": "no bond to the slab", "top": "C to 1 Mo; H to 2 Mo", "after": "C to 1 Mo; H to 5 Mo"}, "top_above_the_minimum_before_it_eV": {"our DFT code": 0.766, "VASP": 0.762, "difference": "0.004 eV, 0.5% of their mean size"}, "top_above_the_minimum_after_it_eV": {"our DFT code": 0.767, "VASP": 0.765, "difference": "0.002 eV, 0.3% of their mean size"}, "run_times": ["r²SCAN+rVV10 single point on a slab in our DFT code, with a search for lower electronic states, 3 runs (119 atoms): 206 to 582 s each on 16 vCPUs (AMD EPYC, Intel Xeon)."]}